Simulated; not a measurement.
{"series": "Local modes of P_Si–V_Si in 4H-SiC, by charge", "what_changes": "the charge", "about": "These values are gathered from the members' own records, and the series may have further members that aren't given here. A pair of members is compared in the methods that have both. The methods disagree on it if two put it in opposite orders, each by more than any stated margin, and it's otherwise too close to tell if one is within that margin. Signs are counted likewise. A percentage is null where the mean size is within the margin. Agreement between methods doesn't show that they're right.", "quantities": [{"quantity": "the harmonic wavenumber of the highest local vibrational mode of the defect's light atoms and their neighbours, in cm⁻¹", "methods_and_checks": ["Plane-wave PAW DFT in VASP, by finite displacements, in cells of 64 to 224 sites. Each method relaxes the defect itself, on one fixed lattice. A mode counts as local only outside the host's phonon bands, so a defect with none may still vibrate faster than one whose mode lies in a gap between them. Another method's value is for the mode that is highest in r²SCAN, though it may not be that method's own highest. It's r²SCAN's value times their ratio, which may be from a smaller cell or fewer k-points. A small v is a vacancy. For modes of heavier atoms, r²SCAN passed a check against 45 measured lines in semiconductors, with none in an oxide. It found no mode for one. Its harmonic values of the rest were 2.0% off on average and 9% at worst, and its changes between defects in one host were 8% off, with the right sign in 269 of the 270 that were over 3%. HSE06 was about 2% off, and PBEsol and RPBE 3 to 4% too low."], "members": [{"member": "0", "note": "In r²SCAN it lies in the gap between the host's phonon bands, from 627 to 740 cm⁻¹. It's mostly a motion of the atoms about the light ones.", "r²SCAN": 674.0, "HSE06": 681.0, "PBEsol": 656.0, "RPBE": 661.0}, {"member": "+1", "note": "In r²SCAN it lies in the gap between the host's phonon bands, from 627 to 740 cm⁻¹. It's mostly a motion of the atoms about the light ones.", "r²SCAN": 683.0, "HSE06": 688.0, "PBEsol": 676.0, "RPBE": 677.0}], "agreement": {"margin": 10.0, "all methods": {"on_each_member's_sign": {"agree": 2, "disagree": 0}, "on_each_pair's_order": {"agree": 0, "disagree": 0, "too_close_to_tell": 1}}, "HSE06 against r²SCAN": {"on_each_member's_sign": {"agree": 2, "disagree": 0}, "on_each_pair's_order": {"agree": 0, "disagree": 0, "too_close_to_tell": 1}, "mean_difference": 6.0, "mean_absolute_difference_as_percent_of_the_mean_size": 0.9, "mean_absolute_difference_in_changes_between_members_as_percent_of_their_mean_size": null}, "PBEsol against r²SCAN": {"on_each_member's_sign": {"agree": 2, "disagree": 0}, "on_each_pair's_order": {"agree": 0, "disagree": 0, "too_close_to_tell": 1}, "mean_difference": -12.5, "mean_absolute_difference_as_percent_of_the_mean_size": 1.8, "mean_absolute_difference_in_changes_between_members_as_percent_of_their_mean_size": null}, "RPBE against r²SCAN": {"on_each_member's_sign": {"agree": 2, "disagree": 0}, "on_each_pair's_order": {"agree": 0, "disagree": 0, "too_close_to_tell": 1}, "mean_difference": -9.5, "mean_absolute_difference_as_percent_of_the_mean_size": 1.4, "mean_absolute_difference_in_changes_between_members_as_percent_of_their_mean_size": null}}}]}